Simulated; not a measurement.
{"formula": "YRhPt4", "space_group": "Cmmm", "property": "Bader charges", "method": {"name": "r²SCAN, with Bader's analysis of the density", "program": "our DFT code", "known_error": "In our tests on over 100 crystals, our DFT code's and VASP's mean charges of an element differed by 0.01 e in the median, and by about 0.3 e at most, in perchlorates, where our DFT code's match a calculation with all the electrons."}, "notes": ["Sites are numbered by element in the order of the structure's list, and are given only where an element's atoms differ by 0.05 e or more.", "A Bader charge is not an oxidation state: in a salt it's usually smaller, and in an alloy it also counts how the atoms share the space.", "Our own script averages the atoms' charges, and gives any maximum of the density on a bond between two like atoms of a non-metal or metalloid to those atoms.", "Electrons between the atoms, as in an electride, count as an atom's unless the density has a maximum there.", "The values leave out spin–orbit coupling."], "structure": {"cell": {"a": 5.306, "b": 9.091, "c": 4.408}, "sites": [["Y", "2a", 0, 0, 0], ["Pt", "4f", 0.25, 0.25, 0.5], ["Pt", "4i", 0, 0.3367, 0], ["Rh", "2c", 0.5, 0, 0.5]], "relaxed_in": "r²SCAN", "starting_structure": "a guess, made by putting other elements into a known structure and scaling its cell"}, "values": {"mean_charges_e": {"Y": 1.96, "Rh": -0.07, "Pt": -0.47}, "charges_of_unlike_sites_e": {"Pt1": -0.41, "Pt2": -0.53}, "mean_basin_volumes_Å3": {"Y": 14.9, "Pt": 18.7, "Rh": 16.5}}, "ground_state": {"method": "r²SCAN", "program": "our DFT code", "energy_above_hull_meV_per_atom": 29, "magnetic_order": "none"}, "run_times": {"this_property": ["Our DFT code, r²SCAN single point with Bader charges (6 atoms, 864 k-points): 25 s on 4 vCPUs (AMD EPYC)."]}}